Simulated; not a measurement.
{"formula": "FrH4I3", "space_group": "C2/m", "property": "Bader charges", "method": {"name": "r²SCAN+rVV10, with Bader's analysis of the density", "program": "our DFT code", "known_error": "In our tests on over 100 crystals, our DFT code's and VASP's mean charges of an element differed by 0.01 e in the median, and by about 0.3 e at most, in perchlorates, where our DFT code's match a calculation with all the electrons."}, "notes": ["Sites are numbered by element in the order of the structure's list, and are given only where an element's atoms differ by 0.05 e or more.", "A Bader charge is not an oxidation state: in a salt it's usually smaller, and in an alloy it also counts how the atoms share the space.", "Our own script averages the atoms' charges, and gives any maximum of the density on a bond between two like atoms of a non-metal or metalloid to those atoms.", "The values leave out spin–orbit coupling.", "The remaining notes are on the crystal's structure and ground state.", "Nearly all the compounds of Fr from which the hull is built are copies of like elements' compounds, so a missing competing phase is likelier than usual.", "The gap in r²SCAN+rVV10 is typically 20 to 30% too narrow, by our tests.", "With spin–orbit coupling a gap in r²SCAN+rVV10 is usually too narrow, so it needn't be nearer the real one than the gap without."], "structure": {"cell": {"a": 16.185, "b": 5.334, "c": 6.074, "beta": 104.91}, "sites": [["Fr", "2a", 0, 0, 0], ["H", "4i", 0.1675, 0, 0.4891], ["H", "4i", 0.1922, 0, 0.4006], ["I", "2d", 0, 0.5, 0.5], ["I", "4i", 0.3427, 0, 0.124]], "relaxed_in": "r²SCAN+rVV10", "starting_structure": "a guess, made by putting other elements into another crystal's structure, with its cell estimated from like compounds, by learned potentials and a fit to DFT's volumes"}, "values": {"mean_charges_e": {"Fr": 0.84, "H": -0.01, "I": -0.27}, "charges_of_unlike_sites_e": {"I1": -0.1, "I2": -0.36}, "mean_basin_volumes_Å3": {"Fr": 44.9, "H": 10.6, "I": 52.2}}, "ground_state": {"method": "r²SCAN+rVV10", "program": "our DFT code", "energy_above_hull_meV_per_atom": 32, "magnetic_order": "none"}, "notes_on_the_results": {"notes": ["The basins leave out 4% of the cell, where the density is under 0.001 electrons per bohr³."]}, "run_times": {"this_property": ["Our DFT code, r²SCAN+rVV10 single point with Bader charges (8 atoms, 160 k-points): 59 s on 4 vCPUs (Intel Xeon)."]}}